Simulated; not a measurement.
{"kind": "the pinning of a ferroelectric domain wall by a point defect", "material": "ZrO₂", "phase": "the polar orthorhombic phase (Pca2₁), with its long axis a, its polar and spacer layers of oxygen stacked along b, and its polar axis c. Its non-polar parent is taken as the cubic fluorite", "condition": "on its own relaxed lattice", "wall": "180° wall on (010), with the tetragonal pattern kept and the polar layers in register", "domains": "B is A under the operation (−a,b,−c) about a cation's site of the cubic fluorite. The tetragonal pattern is the oxygen columns' alternating shift along a.", "route": "As the wall moves, each oxygen stays within its own tetrahedron of cations.", "defect": "a vacancy of O, with a charge of +2", "site": "at (0.25, 0.25, 0.25) of the non-polar parent's cell. The oxygen's site has 4 cation neighbours in A and 4 in B", "method": "Plane-wave PAW DFT at 0 K, with no applied field and no zero-point energy, in the DFT code, whose builds are named with the runs below. The main method is r²SCAN+rVV10, on whose forces the structures were relaxed. The periodic cell has 264 sites and two walls, and is 56 Å long. Its vectors are held at the clean cell's, midway through a step. The defect repeats every 7.3 Å along the wall, one to 54 Å², and every energy is for that area. A uniform background balances its charge, with no correction. Its images make a charged sheet, whose field can attract a wall that is more polarisable than a domain. One wall was put at 4 places, 5.1 Å apart. At each, the defect began on its own site, wherever the switching had carried that, and its diffusion wasn't searched. Deep in a domain the defect lies 12.7 Å or more from either wall. Each time DFT relaxed it, the learned potential PET-MAD then relaxed 11 shaken copies, and DFT tried the lowest other forms that it found, and those from the wall's other places, if any. PET-MAD also relaxed up to 14 starts each time with one nearby oxygen moved by about 1 Å. DFT tried up to three low forms from those, and any like forms from the other places, short of a hop, which lowered none of the structures. A wall's stated distance leaves out any slide or lean of under a fifth of a step. At its lowest place, the host's moves and any empty site count from a clean cell whose wall lies only about there, which can shift them by 0.1 Å or more. A climbing elastic band joins each place to the next. It began on the clean wall's path, and on another too where PET-MAD found a lower one from other orders of the moving rows. The values in r²SCAN, PBEsol, LDA and HSE06 are single points on the main method's structures, stretched to each one's own lattice, which tend to agree better than separate relaxations would. At this wall the LDA can favour the form halfway through a step, where it usually has no point. So its barriers, which count from a band's ends, can lie far under its highest climbs, as they did by 21 to 69% in three alloys that are rich in Zr. The DFT code's energies are on a shifted 2×2×1 k-mesh, at a cutoff of 540 eV (510 in HSE06). Its search for lower electronic states was on for each of those points, which were closed shells, without spin.", "no_result": "Even from the middle of a domain the defect moved a wall or reversed distant rows, so this cell has no state to measure its binding from.", "run_times": ["r²SCAN+rVV10 relaxation of the unit cell, with starts or steps proposed by the learned potential PET-MAD, and its Berry phases (12 atoms): 42 s on 8 vCPUs (AMD EPYC).", "r²SCAN+rVV10 relaxations and elastic bands of a clean wall in the DFT code, with starts or steps proposed by the learned potential PET-MAD and a rough term for long-range fields (132 atoms): 6,799 s on 16 vCPUs (Intel Xeon).", "r²SCAN+rVV10 single points, with a search for lower electronic states, 3 runs (132 to 264 atoms): 1,105 to 2,686 s each on 16 vCPUs (Intel Xeon, Intel Xeon 6975P-C).", "r²SCAN+rVV10 relaxations and elastic bands of the clean wall in the defect's cell, in the DFT code, with starts or steps proposed by the learned potential PET-MAD (264 atoms): 3,686 s on 32 vCPUs (Intel Xeon).", "r²SCAN+rVV10 relaxations of the defect with the wall at one place, in the DFT code, with starts or steps proposed by the learned potential PET-MAD, 6 runs (263 atoms): 897 to 2,164 s each on 16 vCPUs (AMD EPYC, Intel Xeon).", "r²SCAN+rVV10 relaxations, where the defect's forms at the wall's places differed, from each other's, 7 runs (263 atoms): 12 to 5,922 s each on 16 vCPUs (AMD EPYC, Intel Xeon).", "a search by the learned potential PET-MAD for forms of the defect with one anion moved far, and r²SCAN+rVV10 relaxations in the DFT code of any low ones, 6 runs: 241 to 503 s each on 16 vCPUs (AMD EPYC, Intel Xeon).", "r²SCAN relaxation of the unit cell, with starts or steps proposed by the learned potential PET-MAD, and its Berry phases (12 atoms): 49 s on 8 vCPUs (AMD EPYC).", "r²SCAN single points, with a search for lower electronic states, 2 runs (263 to 264 atoms): 1,278 to 2,445 s each on 16 vCPUs (Intel Xeon).", "PBEsol relaxation of the unit cell, with starts or steps proposed by the learned potential PET-MAD, and its Berry phases (12 atoms): 51 s on 8 vCPUs (AMD EPYC).", "PBEsol single points, with a search for lower electronic states, 2 runs (263 to 264 atoms): 599 to 805 s each on 16 vCPUs (Intel Xeon).", "LDA relaxation of the unit cell, with starts or steps proposed by the learned potential PET-MAD, and its Berry phases (12 atoms): 42 s on 8 vCPUs (AMD EPYC).", "LDA single points, with a search for lower electronic states, 2 runs (263 to 264 atoms): 186 to 465 s each on 16 vCPUs (AMD EPYC).", "HSE06 relaxation of the unit cell, with starts or steps proposed by the learned potential PET-MAD (12 atoms): 51 s on 8 vCPUs (AMD EPYC).", "HSE06 single points, with a search for lower electronic states, 2 runs (263 to 264 atoms): 3,401 to 11,315 s each on 32 vCPUs (AMD EPYC, Intel Xeon)."]}